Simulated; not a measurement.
{"formula": "RuTa2(P2O7)3", "space_group": "P2_1/c", "property": "Bader charges", "method": {"name": "r²SCAN, with Bader's analysis of the density", "program": "our DFT code", "known_error": "In our tests on over 100 crystals, our DFT code's and VASP's mean charges of an element differed by 0.01 e in the median, and by about 0.3 e at most, in perchlorates, where our DFT code's match a calculation with all the electrons."}, "notes": ["Sites are numbered by element in the order of the structure's list, and are given only where an element's atoms differ by 0.05 e or more.", "A Bader charge is not an oxidation state: in a salt it's usually smaller, and in an alloy it also counts how the atoms share the space.", "Our own script averages the atoms' charges, and gives any maximum of the density on a bond between two like atoms of a non-metal or metalloid to those atoms.", "The values leave out spin–orbit coupling.", "The remaining notes are on the crystal's structure and ground state.", "With spin–orbit coupling a gap in r²SCAN is usually too narrow, so it needn't be nearer the real one than the gap without."], "caution": "The crystal's structure or ground state is in some doubt; see the notes after the results.", "structure": {"cell": {"a": 6.553, "b": 7.927, "c": 16.564, "beta": 112.35}, "sites": [["Ru", "2a", 0, 0, 0], ["Ta", "4e", 0.2933, 0.0242, 0.3332], ["P", "4e", 0.1832, 0.6048, 0.3405], ["P", "4e", 0.2067, 0.1158, 0.5191], ["P", "4e", 0.4493, 0.6073, 0.6656], ["O", "2c", 0, 0, 0.5], ["O", "4e", 0.007, 0.5747, 0.2479], ["O", "4e", 0.1505, 0.5013, 0.4085], ["O", "4e", 0.1767, 0.2187, 0.0541], ["O", "4e", 0.2032, 0.7036, 0.8565], ["O", "4e", 0.2343, 0.1186, 0.4309], ["O", "4e", 0.2746, 0.6387, 0.5789], ["O", "4e", 0.3643, 0.5755, 0.7387], ["O", "4e", 0.3841, 0.2465, 0.3059], ["O", "4e", 0.4014, 0.0192, 0.5853], ["O", "4e", 0.409, 0.5581, 0.3308]], "relaxed_in": "r²SCAN", "starting_structure": "a guess, made by putting other elements into another crystal's structure, and relaxing or resizing it with learned potentials"}, "values": {"mean_charges_e": {"Ru": 1.4, "Ta": 3.16, "P": 3.91, "O": -1.48}, "charges_of_unlike_sites_e": {"O1": -1.63, "O2": -1.45, "O3": -1.48, "O4": -1.47, "O5": -1.46, "O6": -1.45, "O7": -1.47, "O8": -1.46, "O9": -1.46, "O10": -1.46, "O11": -1.6}, "mean_basin_volumes_Å3": {"Ru": 13.8, "Ta": 9.0, "P": 2.8, "O": 16.1}}, "ground_state": {"method": "r²SCAN", "program": "our DFT code", "energy_above_hull_meV_per_atom": 2, "magnetic_order": "none"}, "notes_on_the_results": {"notes": ["The basins leave out 3% of the cell, where the density is under 0.001 electrons per bohr³.", "The remaining notes are on the crystal's structure and ground state.", "The ground state's band edges weren't searched for again with spin–orbit coupling, so its gap with that may be too wide.", "In r²SCAN, a gap as narrow as this crystal's is often half the real one, or less."]}, "run_times": {"this_property": ["Our DFT code, r²SCAN single point with Bader charges (60 atoms, 48 k-points): 49 s on 16 vCPUs (AMD EPYC)."]}}